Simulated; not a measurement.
{"series": "Wet etching by NH₂O⁻, with 3 further water molecules: Ge–H, with H or GeH₃ on the centre", "what_changes": "the number of GeH₃ groups on the centre", "about": "These values are gathered from the members' own records, and the series may have further members that aren't given here. A pair of members is compared in the methods that have both. The methods disagree on it if two put it in opposite orders, each by more than any stated margin, and it's otherwise too close to tell if one is within that margin. Signs are counted likewise. A percentage is null where the mean size is within the margin. Agreement between methods doesn't show that they're right.", "quantities": [{"quantity": "the free-energy barrier at 25 °C, in kJ/mol, as the largest rise from the separate reactants, their complex or an intermediate", "methods_and_checks": ["Each cluster is a free molecule, whose name gives the bond that breaks after a dash, or as atoms 1 and 2 of its SMILES, and one step's rate isn't a film's etch rate. The functionals' values are def2-TZVPD single points by PySCF 2.15.1, in SMD water unless another continuum is named, on B3LYP-D4's structures, which a learned potential proposed, and with B3LYP-D4's vibrations. Any CCSD(T) is Psi4 1.11's DLPNO, with MP2's correction to the basis limit and ωB97M-V's solvation. The separate reactants are the cluster alone, and the etchant with its waters, each at 1 mol/L but for water, which is pure. Every method's barrier is along the path whose top is the lowest found by ωB97M-V, though it may start from a minimum beside that path, and every method's highest free energy is on that same path, which needn't be the lowest by the other methods. These calculations missed their check against measurements. ωB97M-V's barriers are 13 kJ/mol (17%) off on average for molecules in water, and order 49 of 53 clearly different pairs rightly, but its differences are about as far off as the measured ones are large. Against films' etch rates it's 27 kJ/mol (30%) off for Si, Ge and their compounds, and 44 (54%) too low for metals' oxides. It orders only 24 of 35 clear pairs of films rightly, and wrongly makes nitride faster than silica in dilute HF, and Ge slower than Si in H₂O₂."], "members": [{"member": "GeH₃–H", "note": "Direct. Its record lists a doubt.", "ωB97M-V": 125.0, "PBE0-D3(BJ)": 129.6, "r²SCAN-D4": 129.0, "LC-ωPBE-D3(BJ)": 133.1, "CCSD(T)": 136.2, "ωB97M-V in C-PCM": 130.4}, {"member": "GeH₂(GeH₃)–H", "note": "Associative.", "ωB97M-V": 127.9, "PBE0-D3(BJ)": 129.4, "r²SCAN-D4": 127.5, "LC-ωPBE-D3(BJ)": 135.5, "ωB97M-V in C-PCM": 133.6}, {"member": "GeH(GeH₃)₂–H", "note": "Associative.", "ωB97M-V": 129.3, "PBE0-D3(BJ)": 123.7, "r²SCAN-D4": 114.4, "LC-ωPBE-D3(BJ)": 133.6, "ωB97M-V in C-PCM": 125.3}, {"member": "Ge(GeH₃)₃–H", "note": "Direct. Its record lists a doubt.", "ωB97M-V": 130.9, "PBE0-D3(BJ)": 127.8, "r²SCAN-D4": 118.3, "LC-ωPBE-D3(BJ)": 134.6, "ωB97M-V in C-PCM": 134.5}], "agreement": {"margin": 4.0, "all methods": {"on_each_member's_sign": {"agree": 4, "disagree": 0}, "on_each_pair's_order": {"agree": 0, "disagree": 2, "too_close_to_tell": 4}}, "PBE0-D3(BJ) against ωB97M-V": {"on_each_member's_sign": {"agree": 4, "disagree": 0}, "on_each_pair's_order": {"agree": 0, "disagree": 1, "too_close_to_tell": 5}, "mean_difference": -0.65, "mean_absolute_difference_as_percent_of_the_mean_size": 2.9, "mean_absolute_difference_in_changes_between_members_as_percent_of_their_mean_size": null}, "r²SCAN-D4 against ωB97M-V": {"on_each_member's_sign": {"agree": 4, "disagree": 0}, "on_each_pair's_order": {"agree": 0, "disagree": 2, "too_close_to_tell": 4}, "mean_difference": -5.98, "mean_absolute_difference_as_percent_of_the_mean_size": 6.2, "mean_absolute_difference_in_changes_between_members_as_percent_of_their_mean_size": null}, "LC-ωPBE-D3(BJ) against ωB97M-V": {"on_each_member's_sign": {"agree": 4, "disagree": 0}, "on_each_pair's_order": {"agree": 0, "disagree": 0, "too_close_to_tell": 6}, "mean_difference": 5.92, "mean_absolute_difference_as_percent_of_the_mean_size": 4.6, "mean_absolute_difference_in_changes_between_members_as_percent_of_their_mean_size": null}, "ωB97M-V in C-PCM against ωB97M-V": {"on_each_member's_sign": {"agree": 4, "disagree": 0}, "on_each_pair's_order": {"agree": 1, "disagree": 1, "too_close_to_tell": 4}, "mean_difference": 2.67, "mean_absolute_difference_as_percent_of_the_mean_size": 3.6, "mean_absolute_difference_in_changes_between_members_as_percent_of_their_mean_size": null}}}, {"quantity": "the path's highest free energy above the separate reactants at 25 °C, in kJ/mol", "methods_and_checks": ["Each cluster is a free molecule, whose name gives the bond that breaks after a dash, or as atoms 1 and 2 of its SMILES, and one step's rate isn't a film's etch rate. The functionals' values are def2-TZVPD single points by PySCF 2.15.1, in SMD water unless another continuum is named, on B3LYP-D4's structures, which a learned potential proposed, and with B3LYP-D4's vibrations. Any CCSD(T) is Psi4 1.11's DLPNO, with MP2's correction to the basis limit and ωB97M-V's solvation. The separate reactants are the cluster alone, and the etchant with its waters, each at 1 mol/L but for water, which is pure. Every method's barrier is along the path whose top is the lowest found by ωB97M-V, though it may start from a minimum beside that path, and every method's highest free energy is on that same path, which needn't be the lowest by the other methods. These calculations missed their check against measurements. ωB97M-V's barriers are 13 kJ/mol (17%) off on average for molecules in water, and order 49 of 53 clearly different pairs rightly, but its differences are about as far off as the measured ones are large. Against films' etch rates it's 27 kJ/mol (30%) off for Si, Ge and their compounds, and 44 (54%) too low for metals' oxides. It orders only 24 of 35 clear pairs of films rightly, and wrongly makes nitride faster than silica in dilute HF, and Ge slower than Si in H₂O₂."], "members": [{"member": "GeH₃–H", "ωB97M-V": 125.0, "PBE0-D3(BJ)": 129.6, "r²SCAN-D4": 129.0, "LC-ωPBE-D3(BJ)": 133.1, "CCSD(T)": 136.2, "ωB97M-V in C-PCM": 130.4}, {"member": "GeH₂(GeH₃)–H", "ωB97M-V": 127.9, "PBE0-D3(BJ)": 129.4, "r²SCAN-D4": 127.5, "LC-ωPBE-D3(BJ)": 135.5, "ωB97M-V in C-PCM": 133.6}, {"member": "GeH(GeH₃)₂–H", "ωB97M-V": 129.3, "PBE0-D3(BJ)": 123.7, "r²SCAN-D4": 114.4, "LC-ωPBE-D3(BJ)": 133.6, "ωB97M-V in C-PCM": 125.3}, {"member": "Ge(GeH₃)₃–H", "ωB97M-V": 130.9, "PBE0-D3(BJ)": 127.8, "r²SCAN-D4": 118.3, "LC-ωPBE-D3(BJ)": 134.6, "ωB97M-V in C-PCM": 134.5}], "agreement": {"margin": 4.0, "all methods": {"on_each_member's_sign": {"agree": 4, "disagree": 0}, "on_each_pair's_order": {"agree": 0, "disagree": 2, "too_close_to_tell": 4}}, "PBE0-D3(BJ) against ωB97M-V": {"on_each_member's_sign": {"agree": 4, "disagree": 0}, "on_each_pair's_order": {"agree": 0, "disagree": 1, "too_close_to_tell": 5}, "mean_difference": -0.65, "mean_absolute_difference_as_percent_of_the_mean_size": 2.9, "mean_absolute_difference_in_changes_between_members_as_percent_of_their_mean_size": null}, "r²SCAN-D4 against ωB97M-V": {"on_each_member's_sign": {"agree": 4, "disagree": 0}, "on_each_pair's_order": {"agree": 0, "disagree": 2, "too_close_to_tell": 4}, "mean_difference": -5.98, "mean_absolute_difference_as_percent_of_the_mean_size": 6.2, "mean_absolute_difference_in_changes_between_members_as_percent_of_their_mean_size": null}, "LC-ωPBE-D3(BJ) against ωB97M-V": {"on_each_member's_sign": {"agree": 4, "disagree": 0}, "on_each_pair's_order": {"agree": 0, "disagree": 0, "too_close_to_tell": 6}, "mean_difference": 5.92, "mean_absolute_difference_as_percent_of_the_mean_size": 4.6, "mean_absolute_difference_in_changes_between_members_as_percent_of_their_mean_size": null}, "ωB97M-V in C-PCM against ωB97M-V": {"on_each_member's_sign": {"agree": 4, "disagree": 0}, "on_each_pair's_order": {"agree": 1, "disagree": 1, "too_close_to_tell": 4}, "mean_difference": 2.67, "mean_absolute_difference_as_percent_of_the_mean_size": 3.6, "mean_absolute_difference_in_changes_between_members_as_percent_of_their_mean_size": null}}}]}